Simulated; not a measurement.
{"material": "I-42d AgGaSe₂(101) on P4₂/nmc HgI₂(001)", "family": "junctions of semiconductors and insulators", "design": {"substrate": "HgI2", "film": "AgGaSe2", "fit": 1}, "method": "One abrupt interface between two stoichiometric slabs in vacuum, at 0 K, with the film strained to the substrate. Indices are on the axes of each space group's standard setting. Each crystal was relaxed beforehand in r²SCAN+rVV10 in VASP. The learned potential PET-MAD ranked its faces and endings, and with D3 chose the arrangement, and but for magnetic metals and some other magnets set the film's thinning and inner displacements and each slab's far face, which DFT holds as they are. r²SCAN+rVV10 in our DFT code (PAW, 480 eV, dipole correction) relaxed up to 6 Å on each side of the interface, and the same atoms of each slab alone, for up to three pairs of endings. The values are those of the pair with the highest work of separation less the cost of its two cuts, which is the potential's less what the bare slabs gain in DFT. Band edges are those of the unstrained bulk crystals in HSE06, plus any spin–orbit shift from r²SCAN in VASP, lined up by the atoms' potentials in each slab's middle, and followed to the interface along any field there.", "check_against_measurements": {"summary": "The valence offsets were compared with published measurements on 103 pairs, whatever face was measured, and the conduction offsets on 40, many of them derived from measured gaps. They were 0.91 and 0.93 eV off (root mean square). Half of the valence offsets were within 0.38 eV, but 19 missed by over 1 eV, and the worst by 3.9 eV. Sorted afterwards, those with a face that is said to be made neutral by a partly filled plane, or with a warning of a field, did no better than predicting no change, and those with a gap of over 6 eV were about 1.2 eV off. The work and the dipole are unchecked. About a fifth of the library was added after this comparison: most of its magnets, ordered alloys and semimetals, every crystal of over 24 atoms, and those with Pr, Nd or a noble gas.", "properties": {"valence offset": {"bar": "missed, with a mean error in a change of 0.92 eV, against a bar of 0.35 and 1.76 for predicting no change", "least_change_taken_as_resolved": "0.95 eV"}, "conduction offset": {"bar": "missed, with a mean error in a change of 0.70 eV, against a bar of 0.35 and 1.42 for predicting no change", "least_change_taken_as_resolved": "0.95 eV"}}}, "known_limit": "Our DFT code often warns that a k-mesh, which is shifted off Γ, lacks the crystal's symmetry. For 107 bulk crystals with that warning, the HSE06 gaps were within 0.1 eV of VASP's. Its effect on the slabs is untested.", "warnings": ["Nothing tests how far the two crystals would react in time, or whether this interface could be grown. Other faces, endings or oxygen contents can give very different values."], "substrate": {"formula": "HgI2", "space_group": "P4_2/nmc", "lattice_lengths_A": [4.403, 4.403, 12.571], "face": "(001)", "cells_in_the_ending": 1, "outer_planes_before_relaxing": "I, Hg at 1.8 Å", "on_the_relaxed_bare_face": "each element's outermost atom lies at a depth of 0.0 Å for I and 1.8 Å for Hg", "hse06_gap_eV": 1.77, "r2scan_rvv10_gap_without_spin_orbit_coupling_eV": 1.47, "spin_orbit_coupling_included": true, "bare_ionisation_energy_eV": 6.25, "bare_electron_affinity_eV": 4.48}, "film": {"formula": "AgGaSe2", "space_group": "I-42d", "lattice_lengths_A": [5.982, 5.982, 10.955], "face": "(101)", "cells_in_the_ending": 1, "outer_planes_before_relaxing": "Ag, Se at 0.7 Å, Ag at 1.3 Å, Se at 2.1 Å", "on_the_relaxed_bare_face": "each element's outermost atom lies at a depth of 0.0 Å for Se, 0.5 Å for Ag and 2.1 Å for Ga", "note": "The lattice lengths are the unstrained crystal's, and the bare levels the strained film's.", "hse06_gap_eV": 1.39, "r2scan_rvv10_gap_without_spin_orbit_coupling_eV": 0.83, "spin_orbit_coupling_included": true, "bare_ionisation_energy_eV": 5.81, "bare_electron_affinity_eV": 4.42}, "fit": "2 cells of AgGaSe₂(101) on 4 of HgI₂(001), with [010] along [110], in 77.5 Å² and 128 atoms; the film is strained by +4.1% and −0.2% in the plane and −2.4% along its normal", "values": {"valence_offset_eV": 0.66, "conduction_offset_eV": 0.28, "work_of_separation_J_per_m2": 0.19, "shortest_distance_across_A": 3.22, "interface_dipole_eV": 0.22, "alignment": "staggered (type II), with the lower conduction edge in HgI₂ and the higher valence edge in AgGaSe₂"}, "standard_errors": {}, "definitions": {"valence_offset_eV": "The film's valence edge less the substrate's.", "conduction_offset_eV": "The film's conduction edge less the substrate's.", "work_of_separation_J_per_m2": "The energy to part the interface into two relaxed slabs, with the film still strained.", "shortest_distance_across_A": "The shortest distance between an atom of the substrate and one of the film.", "interface_dipole_eV": "How far joining raises the film's levels against the substrate's, from where a common vacuum level puts them."}, "search": ["the learned potential PET-MAD, with D3's dispersion, relaxed 32 placings of 2 pairs of endings, and has a work of separation of 0.20 J/m² for this one", "HgI₂ ends, before relaxing and in one cell of its face, in I, Hg at 1.8 Å", "AgGaSe₂ ends, before relaxing and in one cell of its face, in Ag, Se at 0.7 Å, Ag at 1.3 Å, Se at 2.1 Å"], "other_endings": ["in the same DFT with AgGaSe₂ ending in Se, Ga at 0.5 Å, Se at 1.2 Å, Ga at 1.8 Å, which ranks 0.04 J/m² behind: valence offset +0.30 eV, conduction offset −0.08 eV, dipole +0.06 eV and work of separation 0.15 J/m², with a bare ionisation energy of 6.00 eV for AgGaSe₂ and Se–I nearest across (its joined cell's furthest atom, of Ga, moved 0.75 Å)"], "bonding": "shortest distance across 3.22 Å (Ag–I, the film's atom first); contacts within 1.17 times their covalent radii and 0.7 Å of both atoms' shortest: Ag–I 1.3 per nm² at 3.22 Å", "structure": {"cell_A": [[4.403, 4.403, 0.0], [-8.805, 8.805, 0.0], [0.0, 0.0, 64.0]], "symbols": "I Hg I I Hg I I Hg I I Hg I I Hg I I Hg I I Hg I I Hg I I Hg I I Hg I I Hg I I Hg I I Hg I I Hg I I Hg I I Hg I Se Ga Se Ga Se Ag Se Ag Se Ga Se Ga Se Ag Se Ag Se Ga Se Ga Se Ag Se Ag Se Ga Se Ga Se Ag Se Ag Se Ga Se Ga Se Ag Se Ag Se Ga Se Ga Se Ag Se Ag Se Ga Se Ga Se Ag Se Ag Se Ga Se Ga Se Ag Se Ag Se Ga Se Ga Se Ag Se Ag Se Ga Se Ga Se Ag Se Ag", "substrate_atoms": 48, "positions_from_the_learned_potential_A": [[-2.19, 4.4, 7.35], [-4.39, 4.4, 9.12], [-4.39, 6.6, 10.88], [-2.2, 4.4, 13.53], [-2.2, 6.6, 15.3], [-4.4, 6.6, 17.07], [-2.2, 4.4, 19.82], [-4.4, 4.4, 21.59], [-4.4, 6.6, 23.36], [-2.28, 4.38, 26.22], [-2.3, 6.55, 28.02], [-4.57, 6.56, 29.69], [-2.19, 8.8, 7.35], [-4.39, 8.8, 9.12], [-4.39, 11.0, 10.88], [-2.2, 8.81, 13.53], [-2.2, 11.01, 15.3], [-4.4, 11.01, 17.07], [-2.2, 8.81, 19.82], [-4.4, 8.81, 21.59], [-4.4, 11.01, 23.36], [-2.19, 8.67, 26.14], [-2.23, 10.97, 27.75], [-4.52, 11.14, 29.38], [-6.59, 8.8, 7.35], [-8.79, 8.8, 9.12], [0.01, 2.2, 10.88], [-6.6, 8.81, 13.53], [2.2, 2.2, 15.3], [0.0, 2.2, 17.07], [-6.6, 8.81, 19.82], [0.0, 0.0, 21.59], [0.0, 2.2, 23.36], [-6.52, 8.69, 25.89], [2.14, 2.17, 27.46], [0.14, 2.15, 29.41], [2.22, 4.4, 7.35], [0.01, 4.4, 9.12], [0.01, 6.6, 10.88], [2.2, 4.4, 13.53], [-2.2, 2.2, 15.3], [-0.0, 6.6, 17.07], [2.2, 4.4, 19.82], [0.0, 4.4, 21.59], [-0.0, 6.6, 23.36], [2.16, 4.51, 25.94], [2.14, 6.51, 27.92], [-0.04, 6.52, 29.78], [-2.53, 4.51, 56.65], [-2.97, 6.51, 55.57], [1.42, 5.1, 55.82], [1.12, 7.35, 55.01], [-1.28, 7.72, 54.43], [0.51, 3.7, 53.76], [-2.03, 3.56, 53.02], [-2.1, 6.16, 52.42], [1.98, 4.27, 51.61], [1.8, 6.64, 51.09], [-0.5, 7.07, 50.47], [1.28, 2.77, 49.84], [-1.09, 2.95, 49.33], [-1.45, 5.47, 48.58], [-4.02, 5.58, 47.9], [2.47, 5.94, 47.23], [-0.04, 6.3, 46.49], [-0.22, 8.67, 45.97], [-0.32, 2.49, 45.34], [-0.74, 4.79, 44.72], [-3.12, 4.97, 44.2], [3.13, 5.29, 43.46], [0.57, 5.4, 42.78], [0.45, 7.96, 42.11], [0.14, 1.71, 41.36], [-0.04, 4.09, 40.84], [-2.34, 4.51, 40.22], [-2.77, 6.82, 39.59], [1.46, 4.79, 39.08], [1.11, 7.31, 38.33], [-1.46, 7.42, 37.65], [0.74, 3.37, 36.92], [-1.82, 3.73, 36.3], [-2.0, 6.07, 35.73], [2.32, 4.36, 35.05], [1.91, 6.7, 34.45], [-0.5, 6.93, 34.03], [0.76, 2.83, 33.64], [-1.47, 2.56, 32.35], [-0.89, 4.96, 32.52], [-4.73, 11.11, 56.65], [3.63, 4.31, 55.57], [-5.19, 7.3, 55.82], [-5.49, 9.55, 55.01], [0.92, 1.12, 54.43], [-1.69, 10.3, 53.76], [-4.23, 10.16, 53.02], [-4.3, 12.76, 52.42], [-4.63, 6.48, 51.61], [-4.8, 8.85, 51.09], [-7.1, 9.27, 50.47], [-0.92, 9.37, 49.84], [-3.3, 9.55, 49.33], [-3.65, 12.07, 48.58], [2.59, 3.38, 47.9], [-4.13, 8.14, 47.23], [-6.65, 8.5, 46.49], [1.98, 2.06, 45.97], [-2.52, 9.09, 45.34], [-2.95, 11.4, 44.72], [-5.32, 11.57, 44.2], [-3.48, 7.49, 43.46], [-6.04, 7.6, 42.78], [-6.15, 10.16, 42.11], [-2.07, 8.32, 41.36], [-2.24, 10.69, 40.84], [-4.54, 11.12, 40.22], [3.84, 4.61, 39.59], [-5.14, 6.99, 39.08], [-5.5, 9.51, 38.33], [0.75, 0.82, 37.65], [-1.55, 9.97, 36.95], [-4.07, 10.34, 36.25], [-4.19, 12.7, 35.7], [-4.3, 6.56, 35.15], [-4.65, 8.86, 34.4], [-7.08, 9.13, 33.97], [-1.38, 9.47, 33.69], [-3.53, 9.04, 32.34], [-3.18, 11.49, 32.62]], "relaxed_positions_A": [[-2.19, 4.4, 7.35], [-4.39, 4.4, 9.12], [-4.39, 6.6, 10.88], [-2.2, 4.4, 13.53], [-2.2, 6.6, 15.3], [-4.4, 6.6, 17.07], [-2.2, 4.4, 19.82], [-4.4, 4.4, 21.59], [-4.4, 6.6, 23.36], [-2.29, 4.39, 26.23], [-2.28, 6.55, 28.05], [-4.56, 6.53, 29.72], [-2.19, 8.8, 7.35], [-4.39, 8.8, 9.12], [-4.39, 11.0, 10.88], [-2.2, 8.81, 13.53], [-2.2, 11.01, 15.3], [-4.4, 11.01, 17.07], [-2.2, 8.81, 19.82], [-4.4, 8.81, 21.59], [-4.4, 11.01, 23.36], [-2.2, 8.68, 26.17], [-2.22, 10.98, 27.79], [-4.53, 11.14, 29.4], [-6.59, 8.8, 7.35], [-8.79, 8.8, 9.12], [0.01, 2.2, 10.88], [-6.6, 8.81, 13.53], [2.2, 2.2, 15.3], [0.0, 2.2, 17.07], [-6.6, 8.81, 19.82], [0.0, 0.0, 21.59], [0.0, 2.2, 23.36], [-6.52, 8.68, 25.9], [2.18, 2.18, 27.46], [0.14, 2.13, 29.38], [2.22, 4.4, 7.35], [0.01, 4.4, 9.12], [0.01, 6.6, 10.88], [2.2, 4.4, 13.53], [-2.2, 2.2, 15.3], [0.0, 6.6, 17.07], [2.2, 4.4, 19.82], [0.0, 4.4, 21.59], [0.0, 6.6, 23.36], [2.14, 4.52, 25.94], [2.12, 6.52, 27.95], [-0.04, 6.5, 29.81], [-2.55, 4.51, 56.66], [-2.99, 6.52, 55.57], [1.39, 5.1, 55.82], [1.09, 7.36, 55.01], [-1.3, 7.73, 54.43], [0.49, 3.71, 53.77], [-2.05, 3.57, 53.02], [-2.12, 6.17, 52.43], [1.96, 4.28, 51.62], [1.78, 6.65, 51.1], [-0.52, 7.08, 50.48], [1.26, 2.78, 49.85], [-1.12, 2.95, 49.33], [-1.48, 5.47, 48.59], [-4.04, 5.59, 47.91], [2.45, 5.95, 47.24], [-0.07, 6.3, 46.49], [-0.24, 8.67, 45.97], [-0.34, 2.5, 45.35], [-0.77, 4.8, 44.72], [-3.14, 4.98, 44.21], [3.11, 5.29, 43.46], [0.54, 5.41, 42.78], [0.43, 7.97, 42.11], [0.11, 1.72, 41.37], [-0.06, 4.09, 40.85], [-2.36, 4.52, 40.22], [-2.79, 6.82, 39.6], [1.44, 4.8, 39.08], [1.08, 7.32, 38.34], [-1.48, 7.43, 37.66], [0.75, 3.38, 36.91], [-1.83, 3.73, 36.29], [-2.02, 6.07, 35.74], [2.31, 4.36, 35.03], [1.9, 6.71, 34.45], [-0.5, 6.93, 34.04], [0.75, 2.84, 33.62], [-1.49, 2.58, 32.34], [-0.88, 4.98, 32.52], [-4.75, 11.12, 56.66], [3.61, 4.32, 55.57], [-5.21, 7.3, 55.82], [-5.51, 9.56, 55.01], [0.9, 1.12, 54.43], [-1.72, 10.31, 53.77], [-4.26, 10.17, 53.02], [-4.32, 12.77, 52.43], [-4.65, 6.48, 51.62], [-4.82, 8.85, 51.1], [-7.13, 9.28, 50.48], [-0.95, 9.38, 49.85], [-3.32, 9.56, 49.33], [-3.68, 12.08, 48.59], [2.57, 3.38, 47.91], [-4.15, 8.15, 47.24], [-6.67, 8.5, 46.49], [1.96, 2.07, 45.97], [-2.54, 9.1, 45.35], [-2.97, 11.4, 44.72], [-5.34, 11.58, 44.21], [-3.5, 7.49, 43.46], [-6.06, 7.61, 42.78], [-6.18, 10.17, 42.11], [-2.09, 8.33, 41.37], [-2.26, 10.7, 40.85], [-4.57, 11.12, 40.22], [3.82, 4.62, 39.6], [-5.16, 7.0, 39.08], [-5.52, 9.52, 38.34], [0.72, 0.83, 37.66], [-1.54, 9.98, 36.95], [-4.07, 10.35, 36.26], [-4.2, 12.7, 35.71], [-4.31, 6.57, 35.12], [-4.65, 8.89, 34.4], [-7.08, 9.15, 33.98], [-1.35, 9.45, 33.66], [-3.53, 9.07, 32.34], [-3.13, 11.5, 32.65]], "largest_force_eV_per_A": 0.021}, "run_times": ["structure search with the learned potential PET-MAD and D3 (128 atoms): 184 s on 16 vCPUs (AMD EPYC).", "r²SCAN+rVV10 potentials and edges of a bulk crystal in our DFT code, 2 runs (6 to 8 atoms): 5 to 7 s each on 16 vCPUs (AMD EPYC, Intel Xeon).", "HSE06 band edges of a bulk crystal in our DFT code, 2 runs (6 to 8 atoms): 13 to 15 s each on 16 vCPUs (AMD EPYC).", "r²SCAN+rVV10 relaxation of a slab in our DFT code, 5 runs (48 to 128 atoms): 34 to 640 s each on 16 vCPUs (AMD EPYC, Intel Xeon).", "r²SCAN+rVV10 single point of a slab in our DFT code, 5 runs (48 to 128 atoms): 79 to 312 s each on 16 vCPUs (Intel Xeon)."]}